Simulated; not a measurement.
{"material": "P4₂/mnm MnO₂(100) on C2/m Al₂O₃(100)", "family": "junctions of semiconductors and insulators", "design": {"substrate": "Al2O3 C2/m", "film": "MnO2", "fit": 1}, "method": "One abrupt interface between two stoichiometric slabs in vacuum, at 0 K, with the film strained to the substrate. Indices are on the axes of each space group's standard setting. Each crystal was relaxed beforehand in r²SCAN+rVV10 in VASP. The learned potential PET-MAD ranked its faces and endings, and with D3 chose the arrangement, and but for magnetic metals and some other magnets set the film's thinning and inner displacements and each slab's far face, which DFT holds as they are. r²SCAN+rVV10 in our DFT code (PAW, 480 eV, dipole correction) relaxed up to 6 Å on each side of the interface, and the same atoms of each slab alone, for up to three pairs of endings. The values are those of the pair with the highest work of separation less the cost of its two cuts, which is the potential's less what the bare slabs gain in DFT. Band edges are those of the unstrained bulk crystals in HSE06, plus any spin–orbit shift from r²SCAN in VASP, lined up by the atoms' potentials in each slab's middle, and followed to the interface along any field there.", "check_against_measurements": {"summary": "The valence offsets were compared with published measurements on 103 pairs, whatever face was measured, and the conduction offsets on 40, many of them derived from measured gaps. They were 0.91 and 0.93 eV off (root mean square). Half of the valence offsets were within 0.38 eV, but 19 missed by over 1 eV, and the worst by 3.9 eV. Sorted afterwards, those with a face that is said to be made neutral by a partly filled plane, or with a warning of a field, did no better than predicting no change, and those with a gap of over 6 eV were about 1.2 eV off. The work and the dipole are unchecked. About a fifth of the library was added after this comparison: most of its magnets, ordered alloys and semimetals, every crystal of over 24 atoms, and those with Pr, Nd or a noble gas.", "properties": {"valence offset": {"bar": "missed, with a mean error in a change of 0.92 eV, against a bar of 0.35 and 1.76 for predicting no change", "least_change_taken_as_resolved": "0.95 eV"}, "conduction offset": {"bar": "missed, with a mean error in a change of 0.70 eV, against a bar of 0.35 and 1.42 for predicting no change", "least_change_taken_as_resolved": "0.95 eV"}}}, "known_limit": "Our DFT code often warns that a k-mesh, which is shifted off Γ, lacks the crystal's symmetry. For 107 bulk crystals with that warning, the HSE06 gaps were within 0.1 eV of VASP's. Its effect on the slabs is untested.", "warnings": ["HSE06 can miss a magnet's gap by over 1 eV. It makes those of iron(III)'s and chromium(III)'s oxides too wide, and those of manganese(II)'s compounds too narrow.", "Nothing tests how far the two crystals would react in time, or whether this interface could be grown. Other faces, endings or oxygen contents can give very different values."], "substrate": {"formula": "Al2O3", "space_group": "C2/m", "lattice_lengths_A": [11.754, 2.903, 5.61], "face": "(100)", "cells_in_the_ending": 1, "outer_planes_before_relaxing": "AlO₂, Al at 0.9 Å, O₂ at 2.0 Å", "on_the_relaxed_bare_face": "each element's outermost atom lies at a depth of 0.0 Å for O and 0.3 Å for Al", "hse06_gap_eV": 6.64, "r2scan_rvv10_gap_without_spin_orbit_coupling_eV": 5.57, "spin_orbit_coupling_included": false, "bare_ionisation_energy_eV": 7.94, "bare_electron_affinity_eV": 1.3}, "film": {"formula": "MnO2", "space_group": "P4_2/mnm", "lattice_lengths_A": [4.381, 4.381, 2.862], "face": "(100)", "cells_in_the_ending": 1, "outer_planes_before_relaxing": "O, Mn at 0.9 Å, O at 1.7 Å, O at 2.2 Å", "on_the_relaxed_bare_face": "each element's outermost atom lies at a depth of 0.0 Å for O and 0.9 Å for Mn", "space_group_note": "The group is that without the spins. The cell was relaxed in a magnetic order of lower symmetry.", "note": "The lattice lengths are the unstrained crystal's, and the bare levels the strained film's.", "hse06_gap_eV": 1.77, "r2scan_rvv10_gap_without_spin_orbit_coupling_eV": 0.38, "spin_orbit_coupling_included": false, "bare_ionisation_energy_eV": 8.66, "bare_electron_affinity_eV": 6.88}, "fit": "4 cells of MnO₂(100) on 3 of Al₂O₃(100), with [001] along [001], in 48.9 Å² and 240 atoms; the film is strained by −0.6% and −2.0% in the plane and +1.1% along its normal", "values": {"valence_offset_eV": 0.28, "conduction_offset_eV": -4.59, "work_of_separation_J_per_m2": 0.92, "shortest_distance_across_A": 1.83, "interface_dipole_eV": 1.0, "alignment": "straddling (type I), with the lower conduction edge in MnO₂ and the higher valence edge in MnO₂"}, "standard_errors": {}, "definitions": {"valence_offset_eV": "The film's valence edge less the substrate's.", "conduction_offset_eV": "The film's conduction edge less the substrate's.", "work_of_separation_J_per_m2": "The energy to part the interface into two relaxed slabs, with the film still strained.", "shortest_distance_across_A": "The shortest distance between an atom of the substrate and one of the film.", "interface_dipole_eV": "How far joining raises the film's levels against the substrate's, from where a common vacuum level puts them."}, "search": ["the learned potential PET-MAD, with D3's dispersion, relaxed 32 placings, and has a work of separation of 0.57 J/m² for this one", "Al₂O₃ ends, before relaxing and in one cell of its face, in AlO₂, Al at 0.9 Å, O₂ at 2.0 Å", "MnO₂ ends, before relaxing and in one cell of its face, in O, Mn at 0.9 Å, O at 1.7 Å, O at 2.2 Å", "the potential has no spin, and was given Ge in place of Mn"], "other_endings": [], "bonding": "shortest distance across 1.83 Å (O–Al, the film's atom first); contacts within 1.17 times their covalent radii and 0.7 Å of both atoms' shortest: O–Al 4.1 per nm² at 1.83–1.90 Å, Mn–O 4.1 per nm² at 2.13–2.21 Å", "magnetism": ["bulk MnO₂ is antiferromagnetic, with 2.7 µB on Mn, which came lowest from 7 collinear starts in VASP's r²SCAN before it was relaxed, by 5 meV for each magnetic atom; longer and non-collinear orders weren't tried, and the real crystal's may differ", "in our DFT code's spheres, which differ from VASP's, its magnetic atoms nearest the interface have 2.3 to 2.4 µB on Mn, against 2.4 µB on Mn at the bare face; inside the slab they have 2.3 to 2.4 µB on Mn", "MnO₂'s cells are counted as magnetic ones, and its slab's moments needn't cancel", "with spins started as in the bulk, the joined cell has 0.0 µB, and its parts 0.0"], "moments_of_the_structures_atoms_bohr_magnetons": [-0.0, -0.0, 0.0, 0.0, 0.0, 0.0, 0.0, -0.0, -0.0, -0.0, -0.0, 0.0, -0.0, 0.0, -0.0, -0.0, 0.0, 0.0, 0.0, -0.0, -0.0, -0.0, 0.0, 0.0, 0.0, 0.0, 0.0, 0.0, 0.0, -0.0, -0.0, -0.0, 0.0, -0.0, -0.0, -0.0, 0.0, 0.0, -0.02, -0.02, -0.0, -0.0, -0.0, 0.0, -0.0, 0.0, 0.0, 0.0, -0.0, -0.0, -0.0, 0.0, 0.0, 0.0, -0.0, -0.0, 0.0, 0.0, 0.0, -0.0, -0.0, -0.0, 0.0, 0.0, -0.0, -0.0, 0.0, -0.0, -0.0, -0.0, -0.0, -0.0, 0.0, -0.0, -0.0, 0.0, 0.0, 0.0, -0.01, -0.01, -0.0, -0.0, 0.0, 0.0, 0.0, 0.0, 0.0, 0.0, -0.0, -0.0, -0.0, 0.0, 0.0, 0.0, -0.0, -0.0, -0.0, -0.0, 0.0, -0.0, -0.0, -0.0, -0.0, 0.0, -0.0, -0.0, -0.0, -0.0, 0.0, -0.0, -0.0, -0.0, 0.0, -0.0, -0.0, -0.0, 0.0, 0.0, -0.01, -0.01, -0.03, -2.38, -0.04, 0.05, 2.35, 0.06, -0.06, -2.36, -0.07, 0.07, 2.36, 0.06, -0.06, -2.36, -0.06, 0.06, 2.35, 0.06, -0.06, -2.35, -0.07, 0.06, 2.33, 0.06, -0.05, -2.32, -0.04, 0.06, 2.38, 0.1, -0.03, -2.38, -0.04, 0.05, 2.35, 0.06, -0.06, -2.36, -0.07, 0.07, 2.36, 0.06, -0.06, -2.35, -0.06, 0.06, 2.35, 0.06, -0.06, -2.36, -0.06, 0.07, 2.36, 0.06, -0.07, -2.37, -0.04, 0.08, 2.34, 0.08, -0.03, -2.38, -0.04, 0.05, 2.35, 0.06, -0.06, -2.36, -0.07, 0.07, 2.36, 0.06, -0.06, -2.36, -0.06, 0.06, 2.35, 0.06, -0.06, -2.35, -0.07, 0.06, 2.33, 0.06, -0.05, -2.31, -0.04, 0.05, 2.38, 0.03, -0.03, -2.38, -0.04, 0.05, 2.35, 0.06, -0.06, -2.36, -0.07, 0.07, 2.36, 0.06, -0.06, -2.35, -0.06, 0.06, 2.35, 0.06, -0.06, -2.36, -0.06, 0.07, 2.36, 0.06, -0.07, -2.38, -0.04, 0.08, 2.34, 0.06], "structure": {"cell_A": [[0.0, 5.61, 0.0], [-8.709, 0.0, 0.0], [0.0, 0.0, 57.6]], "symbols": "O O Al Al O O Al Al O O O O Al Al O O Al Al O O O O Al Al O O Al Al O O O O Al Al O O Al Al O O O O Al Al O O Al Al O O O O Al Al O O Al Al O O O O Al Al O O Al Al O O O O Al Al O O Al Al O O O O Al Al O O Al Al O O O O Al Al O O Al Al O O O O Al Al O O Al Al O O O O Al Al O O Al Al O O O Mn O O Mn O O Mn O O Mn O O Mn O O Mn O O Mn O O Mn O O Mn O O Mn O O Mn O O Mn O O Mn O O Mn O O Mn O O Mn O O Mn O O Mn O O Mn O O Mn O O Mn O O Mn O O Mn O O Mn O O Mn O O Mn O O Mn O O Mn O O Mn O O Mn O O Mn O O Mn O O Mn O O Mn O O Mn O O Mn O O Mn O O Mn O O Mn O O Mn O", "substrate_atoms": 120, "positions_from_the_learned_potential_A": [[-4.35, 1.14, 6.53], [-4.35, 4.31, 6.56], [-5.81, 5.53, 6.79], [-4.35, 2.72, 7.37], [-5.81, 2.7, 8.39], [-5.8, 5.56, 8.61], [-4.35, 5.52, 9.58], [-5.8, 2.8, 10.27], [-4.35, 3.97, 10.36], [-4.35, 1.45, 10.46], [-5.81, 2.64, 12.21], [-2.9, 0.11, 12.34], [-4.35, 1.28, 12.38], [-5.81, 4.16, 13.15], [-4.35, 4.11, 14.13], [-4.35, 1.41, 14.24], [-5.81, 1.36, 15.22], [-4.35, 4.23, 15.99], [-5.81, 5.41, 16.03], [-2.9, 2.88, 16.16], [-4.35, 4.06, 17.91], [-4.35, 1.53, 18.04], [-5.81, 2.71, 18.08], [-4.35, 5.59, 18.85], [-5.81, 5.54, 19.83], [-5.81, 2.83, 19.94], [-4.35, 2.78, 20.92], [-5.81, 0.05, 21.69], [-4.35, 1.23, 21.73], [-4.35, 4.31, 21.86], [-5.81, 5.48, 23.6], [-2.88, 2.97, 23.7], [-4.34, 4.14, 23.8], [-5.8, 1.41, 24.5], [-4.31, 1.34, 25.42], [-4.3, 4.24, 25.64], [-2.95, 4.16, 26.78], [-4.43, 1.37, 27.21], [-2.99, 2.54, 27.52], [-3.24, 5.61, 27.88], [-1.45, 1.14, 6.53], [-1.45, 4.31, 6.56], [-2.9, 5.53, 6.79], [-1.45, 2.72, 7.37], [-2.9, 2.7, 8.39], [-2.9, 5.56, 8.61], [-1.45, 5.52, 9.58], [-2.9, 2.8, 10.27], [-1.45, 3.97, 10.36], [-1.45, 1.45, 10.46], [-2.9, 2.64, 12.21], [-0.0, 0.11, 12.34], [-1.45, 1.28, 12.38], [-2.9, 4.16, 13.15], [-1.45, 4.11, 14.13], [-1.45, 1.41, 14.24], [-2.9, 1.36, 15.22], [-1.45, 4.23, 15.99], [-2.9, 5.41, 16.03], [-0.0, 2.88, 16.16], [-1.45, 4.06, 17.91], [-1.45, 1.53, 18.04], [-2.9, 2.71, 18.08], [-1.45, 5.59, 18.85], [-2.9, 5.54, 19.83], [-2.9, 2.83, 19.94], [-1.45, 2.78, 20.92], [-2.9, 0.05, 21.69], [-1.45, 1.23, 21.73], [-1.45, 4.31, 21.86], [-2.87, 5.49, 23.6], [-0.04, 2.97, 23.73], [-1.46, 4.16, 23.83], [-2.85, 1.42, 24.51], [-1.46, 1.38, 25.58], [-1.5, 4.26, 25.77], [-8.7, 4.28, 26.7], [-1.31, 1.54, 27.45], [-8.62, 2.71, 27.51], [-8.68, 0.22, 27.53], [-7.26, 1.14, 6.53], [-7.26, 4.31, 6.56], [-8.71, 5.53, 6.79], [-7.26, 2.72, 7.37], [-8.71, 2.7, 8.39], [-8.71, 5.56, 8.61], [-7.26, 5.52, 9.58], [-8.71, 2.8, 10.27], [-7.26, 3.97, 10.36], [-7.26, 1.45, 10.46], [-8.71, 2.64, 12.21], [-5.81, 0.11, 12.34], [-7.26, 1.28, 12.38], [0.0, 4.16, 13.15], [-7.26, 4.11, 14.13], [-7.26, 1.41, 14.24], [0.0, 1.36, 15.22], [-7.26, 4.23, 15.99], [0.0, 5.41, 16.03], [-5.81, 2.88, 16.16], [-7.26, 4.06, 17.91], [-7.26, 1.53, 18.04], [0.0, 2.71, 18.08], [-7.26, 5.59, 18.85], [0.0, 5.54, 19.83], [0.0, 2.83, 19.94], [-7.26, 2.78, 20.92], [0.0, 0.05, 21.69], [-7.26, 1.23, 21.73], [-7.26, 4.31, 21.86], [-0.03, 5.5, 23.62], [-5.8, 2.97, 23.71], [-7.27, 4.13, 23.8], [-0.02, 1.42, 24.55], [-7.26, 1.4, 25.45], [-7.3, 4.25, 25.63], [-5.81, 4.22, 26.58], [-7.19, 1.43, 27.28], [-5.73, 2.64, 27.3], [-5.8, 0.19, 27.29], [-0.05, 2.78, 51.07], [-0.58, 4.18, 50.08], [-1.66, 2.78, 49.32], [-8.12, 4.18, 48.67], [-2.83, 2.78, 47.86], [-1.97, 4.18, 47.01], [-8.51, 2.78, 46.48], [-0.65, 4.19, 45.62], [-1.47, 2.78, 44.73], [-8.01, 4.18, 44.29], [-2.82, 2.78, 43.4], [-2.0, 4.2, 42.51], [-8.53, 2.79, 42.07], [-0.65, 4.19, 41.19], [-1.47, 2.78, 40.3], [-8.01, 4.18, 39.86], [-2.82, 2.78, 38.97], [-2.0, 4.2, 38.08], [-8.53, 2.79, 37.64], [-0.65, 4.19, 36.76], [-1.47, 2.78, 35.87], [-8.01, 4.18, 35.43], [-2.82, 2.78, 34.54], [-2.0, 4.19, 33.71], [-8.54, 2.78, 33.21], [-0.72, 4.2, 32.37], [-1.62, 2.77, 31.6], [-8.18, 4.19, 31.01], [-2.59, 2.77, 30.06], [-1.73, 4.11, 29.25], [-4.4, 2.78, 51.07], [-4.94, 4.18, 50.08], [-6.02, 2.78, 49.32], [-3.77, 4.18, 48.67], [-7.19, 2.78, 47.86], [-6.33, 4.18, 47.01], [-4.15, 2.78, 46.48], [-5.0, 4.19, 45.62], [-5.83, 2.78, 44.73], [-3.65, 4.18, 44.29], [-7.18, 2.78, 43.4], [-6.35, 4.2, 42.51], [-4.17, 2.79, 42.07], [-5.0, 4.19, 41.19], [-5.83, 2.78, 40.3], [-3.65, 4.18, 39.86], [-7.18, 2.78, 38.97], [-6.35, 4.2, 38.08], [-4.17, 2.79, 37.64], [-5.0, 4.19, 36.76], [-5.83, 2.78, 35.87], [-3.65, 4.18, 35.43], [-7.18, 2.78, 34.54], [-6.3, 4.19, 33.63], [-4.09, 2.78, 33.04], [-4.95, 4.19, 32.2], [-5.87, 2.78, 31.39], [-3.77, 4.17, 30.64], [-7.24, 2.82, 30.18], [-6.76, 4.21, 29.14], [-0.05, 5.59, 51.07], [-0.58, 1.38, 50.08], [-1.66, 5.59, 49.32], [-8.12, 1.38, 48.67], [-2.83, 5.59, 47.86], [-1.97, 1.38, 47.01], [-8.51, 5.59, 46.48], [-0.65, 1.38, 45.62], [-1.47, 5.58, 44.73], [-8.01, 1.37, 44.29], [-2.82, 5.59, 43.4], [-2.0, 1.39, 42.51], [-8.53, 5.6, 42.07], [-0.65, 1.38, 41.19], [-1.47, 5.58, 40.3], [-8.01, 1.37, 39.86], [-2.82, 5.59, 38.97], [-2.0, 1.39, 38.08], [-8.53, 5.6, 37.64], [-0.65, 1.38, 36.76], [-1.47, 5.58, 35.87], [-8.01, 1.37, 35.43], [-2.82, 5.59, 34.54], [-1.99, 1.38, 33.71], [-8.53, 5.58, 33.22], [-0.7, 1.36, 32.37], [-1.61, 5.59, 31.53], [-8.15, 1.39, 31.02], [-2.66, 5.55, 29.8], [-1.62, 1.39, 29.3], [-4.4, 5.59, 51.07], [-4.94, 1.38, 50.08], [-6.02, 5.59, 49.32], [-3.77, 1.38, 48.67], [-7.19, 5.59, 47.86], [-6.33, 1.38, 47.01], [-4.15, 5.59, 46.48], [-5.0, 1.38, 45.62], [-5.83, 5.58, 44.73], [-3.65, 1.37, 44.29], [-7.18, 5.59, 43.4], [-6.35, 1.39, 42.51], [-4.17, 5.6, 42.07], [-5.0, 1.38, 41.19], [-5.83, 5.58, 40.3], [-3.65, 1.37, 39.86], [-7.18, 5.59, 38.97], [-6.35, 1.39, 38.08], [-4.17, 5.6, 37.64], [-5.0, 1.38, 36.76], [-5.83, 5.58, 35.87], [-3.65, 1.37, 35.43], [-7.18, 5.59, 34.54], [-6.31, 1.38, 33.64], [-4.1, 5.59, 33.05], [-4.99, 1.38, 32.24], [-5.87, 5.6, 31.38], [-3.76, 1.37, 30.54], [-7.25, 5.59, 30.16], [-6.8, 1.41, 29.16]], "relaxed_positions_A": [[-4.35, 1.14, 6.53], [-4.35, 4.31, 6.56], [-5.81, 5.53, 6.79], [-4.35, 2.72, 7.37], [-5.81, 2.7, 8.39], [-5.8, 5.56, 8.61], [-4.35, 5.52, 9.58], [-5.8, 2.8, 10.27], [-4.35, 3.97, 10.36], [-4.35, 1.45, 10.46], [-5.81, 2.64, 12.21], [-2.9, 0.11, 12.34], [-4.35, 1.28, 12.38], [-5.81, 4.16, 13.15], [-4.35, 4.11, 14.13], [-4.35, 1.41, 14.24], [-5.81, 1.36, 15.22], [-4.35, 4.23, 15.99], [-5.81, 5.41, 16.03], [-2.9, 2.88, 16.16], [-4.35, 4.06, 17.91], [-4.35, 1.53, 18.04], [-5.81, 2.71, 18.08], [-4.35, 5.59, 18.85], [-5.81, 5.54, 19.83], [-5.81, 2.83, 19.94], [-4.35, 2.78, 20.92], [-5.81, 0.05, 21.69], [-4.35, 1.23, 21.73], [-4.35, 4.31, 21.86], [-5.8, 5.48, 23.63], [-2.87, 2.96, 23.74], [-4.33, 4.13, 23.81], [-5.79, 1.41, 24.55], [-4.29, 1.36, 25.47], [-4.28, 4.23, 25.67], [-2.93, 4.2, 26.8], [-4.41, 1.38, 27.27], [-3.04, 2.63, 27.72], [-3.1, 5.71, 27.79], [-1.45, 1.14, 6.53], [-1.45, 4.31, 6.56], [-2.9, 5.53, 6.79], [-1.45, 2.72, 7.37], [-2.9, 2.7, 8.39], [-2.9, 5.56, 8.61], [-1.45, 5.52, 9.58], [-2.9, 2.8, 10.27], [-1.45, 3.97, 10.36], [-1.45, 1.45, 10.46], [-2.9, 2.64, 12.21], [0.0, 0.11, 12.34], [-1.45, 1.28, 12.38], [-2.9, 4.16, 13.15], [-1.45, 4.11, 14.13], [-1.45, 1.41, 14.24], [-2.9, 1.36, 15.22], [-1.45, 4.23, 15.99], [-2.9, 5.41, 16.03], [0.0, 2.88, 16.16], [-1.45, 4.06, 17.91], [-1.45, 1.53, 18.04], [-2.9, 2.71, 18.08], [-1.45, 5.59, 18.85], [-2.9, 5.54, 19.83], [-2.9, 2.83, 19.94], [-1.45, 2.78, 20.92], [-2.9, 0.05, 21.69], [-1.45, 1.23, 21.73], [-1.45, 4.31, 21.86], [-2.87, 5.49, 23.63], [-0.03, 2.96, 23.77], [-1.45, 4.15, 23.83], [-2.84, 1.41, 24.53], [-1.46, 1.38, 25.64], [-1.48, 4.23, 25.8], [-8.68, 4.22, 26.76], [-1.32, 1.42, 27.52], [-8.62, 2.66, 27.59], [-8.63, 0.17, 27.61], [-7.26, 1.14, 6.53], [-7.26, 4.31, 6.56], [-8.71, 5.53, 6.79], [-7.26, 2.72, 7.37], [-8.71, 2.7, 8.39], [-8.71, 5.56, 8.61], [-7.26, 5.52, 9.58], [-8.71, 2.8, 10.27], [-7.26, 3.97, 10.36], [-7.26, 1.45, 10.46], [-8.71, 2.64, 12.21], [-5.81, 0.11, 12.34], [-7.26, 1.28, 12.38], [0.0, 4.16, 13.15], [-7.26, 4.11, 14.13], [-7.26, 1.41, 14.24], [0.0, 1.36, 15.22], [-7.26, 4.23, 15.99], [0.0, 5.41, 16.03], [-5.81, 2.88, 16.16], [-7.26, 4.06, 17.91], [-7.26, 1.53, 18.04], [0.0, 2.71, 18.08], [-7.26, 5.59, 18.85], [0.0, 5.54, 19.83], [0.0, 2.83, 19.94], [-7.26, 2.78, 20.92], [0.0, 0.05, 21.69], [-7.26, 1.23, 21.73], [-7.26, 4.31, 21.86], [-0.03, 5.49, 23.65], [-5.79, 2.97, 23.76], [-7.26, 4.13, 23.81], [-0.02, 1.41, 24.59], [-7.26, 1.38, 25.5], [-7.3, 4.24, 25.66], [-5.79, 4.21, 26.59], [-7.16, 1.4, 27.34], [-5.73, 2.63, 27.29], [-5.75, 0.17, 27.31], [-0.09, 2.79, 50.93], [-0.63, 4.19, 49.95], [-1.7, 2.79, 49.18], [-8.16, 4.19, 48.53], [-2.88, 2.79, 47.72], [-2.01, 4.19, 46.87], [-8.55, 2.79, 46.34], [-0.69, 4.19, 45.48], [-1.52, 2.78, 44.59], [-8.05, 4.19, 44.15], [-2.87, 2.79, 43.26], [-2.04, 4.2, 42.38], [-8.57, 2.8, 41.94], [-0.69, 4.19, 41.05], [-1.52, 2.78, 40.16], [-8.05, 4.19, 39.72], [-2.87, 2.79, 38.83], [-2.04, 4.2, 37.95], [-8.57, 2.8, 37.5], [-0.69, 4.19, 36.62], [-1.52, 2.78, 35.73], [-8.05, 4.19, 35.29], [-2.87, 2.79, 34.4], [-2.0, 4.19, 33.61], [-8.56, 2.79, 33.09], [-0.74, 4.19, 32.26], [-1.69, 2.8, 31.46], [-8.22, 4.2, 30.91], [-2.65, 2.8, 29.89], [-1.69, 4.19, 29.24], [-4.45, 2.79, 50.93], [-4.98, 4.19, 49.95], [-6.06, 2.79, 49.18], [-3.81, 4.19, 48.53], [-7.23, 2.79, 47.72], [-6.37, 4.19, 46.87], [-4.19, 2.79, 46.34], [-5.04, 4.19, 45.48], [-5.87, 2.78, 44.59], [-3.69, 4.19, 44.15], [-7.22, 2.79, 43.26], [-6.39, 4.2, 42.38], [-4.22, 2.8, 41.94], [-5.04, 4.19, 41.05], [-5.87, 2.78, 40.16], [-3.69, 4.19, 39.72], [-7.22, 2.79, 38.83], [-6.39, 4.2, 37.95], [-4.22, 2.8, 37.5], [-5.04, 4.19, 36.62], [-5.87, 2.78, 35.73], [-3.69, 4.19, 35.29], [-7.22, 2.79, 34.4], [-6.32, 4.19, 33.52], [-4.12, 2.79, 32.94], [-4.99, 4.19, 32.09], [-5.93, 2.79, 31.29], [-3.8, 4.19, 30.54], [-7.29, 2.82, 30.11], [-6.66, 4.2, 29.15], [-0.09, 5.59, 50.93], [-0.63, 1.39, 49.95], [-1.7, 5.6, 49.18], [-8.16, 1.39, 48.53], [-2.88, 5.59, 47.72], [-2.01, 1.39, 46.87], [-8.55, 5.6, 46.34], [-0.69, 1.39, 45.48], [-1.52, 5.59, 44.59], [-8.05, 1.38, 44.15], [-2.87, 5.6, 43.26], [-2.04, 1.4, 42.38], [-8.57, 5.6, 41.94], [-0.69, 1.39, 41.05], [-1.52, 5.59, 40.16], [-8.05, 1.38, 39.72], [-2.87, 5.6, 38.83], [-2.04, 1.4, 37.95], [-8.57, 5.6, 37.5], [-0.69, 1.39, 36.62], [-1.52, 5.59, 35.73], [-8.05, 1.38, 35.29], [-2.87, 5.6, 34.4], [-2.0, 1.39, 33.6], [-8.56, 5.59, 33.1], [-0.73, 1.38, 32.24], [-1.68, 5.59, 31.46], [-8.21, 1.39, 30.92], [-2.66, 5.57, 29.87], [-1.6, 1.38, 29.33], [-4.45, 5.59, 50.93], [-4.98, 1.39, 49.95], [-6.06, 5.6, 49.18], [-3.81, 1.39, 48.53], [-7.23, 5.59, 47.72], [-6.37, 1.39, 46.87], [-4.19, 5.6, 46.34], [-5.04, 1.39, 45.48], [-5.87, 5.59, 44.59], [-3.69, 1.38, 44.15], [-7.22, 5.6, 43.26], [-6.39, 1.4, 42.38], [-4.22, 5.6, 41.94], [-5.04, 1.39, 41.05], [-5.87, 5.59, 40.16], [-3.69, 1.38, 39.72], [-7.22, 5.6, 38.83], [-6.39, 1.4, 37.95], [-4.22, 5.6, 37.5], [-5.04, 1.39, 36.62], [-5.87, 5.59, 35.73], [-3.69, 1.38, 35.29], [-7.22, 5.6, 34.4], [-6.33, 1.39, 33.52], [-4.12, 5.59, 32.94], [-4.99, 1.39, 32.08], [-5.93, 5.59, 31.29], [-3.8, 1.39, 30.53], [-7.29, 5.58, 30.1], [-6.67, 1.4, 29.17]], "largest_force_eV_per_A": 0.052}, "run_times": ["structure search with the learned potential PET-MAD and D3 (240 atoms): 706 s on 16 vCPUs (AMD EPYC).", "r²SCAN+rVV10 potentials and edges of a bulk crystal in our DFT code, 2 runs (6 to 10 atoms): 5 to 7 s each on 16 vCPUs (AMD EPYC, Intel Xeon).", "HSE06 band edges of a bulk crystal in our DFT code, 2 runs (6 to 10 atoms): 12 to 27 s each on 16 vCPUs (AMD EPYC, Intel Xeon).", "r²SCAN+rVV10 relaxation of a slab in our DFT code, 3 runs (120 to 240 atoms): 99 to 1,926 s each on 16 vCPUs (AMD EPYC, Intel Xeon).", "r²SCAN+rVV10 single point of a slab in our DFT code (240 atoms): 349 s on 60 vCPUs (Intel Xeon).", "r²SCAN+rVV10 single point of a slab in our DFT code, 2 runs (120 atoms): 70 to 123 s each on 16 vCPUs (AMD EPYC, Intel Xeon)."]}